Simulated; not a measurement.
{"formula": "Hf2RuPt5", "space_group": "Pbam", "property": "plasma frequency and Fermi velocity", "method": {"name": "r²SCAN", "program": "The DFT code and BoltzTraP2 26.3.1", "known_error": "In our tests on 28 metals, its plasma frequencies missed the measured ones by 13% in the median and were mostly too high, most of all in the magnets Fe and FeSn, at 1.7 and 2.6 times the measured."}, "notes": ["BoltzTraP2 interpolated the bands from 924 irreducible k-points. The sums over the Fermi surface are at 300 K, without spin–orbit coupling. The plasma frequency is Drude's, unscreened. All electrons are taken to have one mean free path λ, which isn't calculated. Correlations that make electrons heavier are left out."], "structure": {"cell": {"a": 5.659, "b": 11.319, "c": 3.957}, "sites": [["Hf", "4g", 0.2396, 0.1215, 0], ["Ru", "2b", 0, 0, 0.5], ["Pt", "2d", 0, 0.5, 0.5], ["Pt", "4g", 0.2479, 0.3765, 0], ["Pt", "4h", 0.0068, 0.7509, 0.5]], "relaxed_in": "r²SCAN", "starting_structure": "a guess, made by putting other elements into another crystal's structure, and relaxing or resizing it with learned potentials"}, "values": {"plasma_frequency_eV": 3.48, "rms_fermi_velocity_1e5_m_per_s": 3.61, "resistivity_times_mean_free_path_1e-16_ohm_m2": 16.6, "lowest_plasma_frequency_eV": 3.29, "highest_plasma_frequency_eV": 3.68, "resistivity_times_mean_free_path_along_best_axis_1e-16_ohm_m2": 15.8, "resistivity_times_mean_free_path_along_worst_axis_1e-16_ohm_m2": 17.8}, "ground_state": {"method": "r²SCAN", "program": "dft", "energy_above_hull_meV_per_atom": 7, "magnetic_order": "none"}, "notes_on_the_results": {"notes": ["The plasma frequency is 3.68 eV along a, 3.46 along b and 3.29 along c, with a root mean square of 3.48. On their own k-mesh, these sums have 0.56 states per eV and atom at the Fermi level.", "The resistivity times λ is 15.8 × 10⁻¹⁶ Ω m² along b, 16.3 along a and 17.8 along c, with a harmonic mean of 16.6."]}, "run_times": {"this_property": ["r²SCAN single point with band energies, 8 runs (16 atoms, 180 k-points): from 23 s (bands at 64 k-points) to 72 s (bands at 320 k-points) on 16 vCPUs, summing to 6.3 min.", "BoltzTraP2, band interpolation and Boltzmann transport, 4 runs (16 atoms, 9 bands): from 3 s (64 irreducible k-points) to 10 s (924 irreducible k-points) on 4 vCPUs (AMD EPYC), summing to 21 s.", "Together these used 1.7 vCPU-hours."]}}